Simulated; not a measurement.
{"series": "Adsorption of the compounds MF3 on bare monoclinic HfO₂(001)", "what_changes": "the central atom M", "about": "These values are gathered from the members' own records, and the series may have further members that aren't given here. A pair of members is compared in the methods that have both. The methods disagree on it if two put it in opposite orders, each by more than any stated margin, and it's otherwise too close to tell if one is within that margin. Signs are counted likewise. A percentage is null where the mean size is within the margin. Agreement between methods doesn't show that they're right.", "quantities": [{"quantity": "adsorption energy, in eV", "methods_and_checks": ["Plane-wave PAW DFT, with one adsorbate in a periodic slab's cell. A learned potential proposed the poses, r²SCAN+rVV10 relaxed the best, and the other functionals took its lowest structure, which they relaxed again on metals and left as it was elsewhere, so another form may be lower in them. Each value is for the lowest structure found in which the adsorbate stays whole, counted from the clean slab and the free adsorbate, and is negative for binding. A member that reacted in every start, or in effect in its lowest structure, is missing. Reactions weren't searched for and no barrier was calculated, so a member with no remark on a lower product may be only metastable too. Members can also differ in their cell, as each one's coverage shows, and unlike surfaces in their slab's thickness and in how fully they're ended."], "members": [{"member": "BF3", "note": "0.9 per nm²; F bonded to the surface's Hf at 2.08 Å, with 1 B–F bond much stretched, with 1 Hf–O bond of the slab opened; counted from a metastable form of the clean slab; the search also met a lower product of a reaction, at -4.38 eV in r²SCAN+rVV10; its class is unchecked against measurements; its own record has a doubt", "r²SCAN+rVV10": -3.11, "rev-vdW-DF2": -2.61, "RPBE-D3": -2.16, "HSE06-D3": -3.01, "ωB97M-V": -3.09}, {"member": "NF3", "note": "0.9 per nm²; F bonded to the surface's Hf at 2.41 Å; counted from a metastable form of the clean slab; the search also met a lower product of a reaction, at -8.55 eV in r²SCAN+rVV10; its class is unchecked against measurements", "r²SCAN+rVV10": -0.51, "rev-vdW-DF2": -0.33, "RPBE-D3": -0.12, "HSE06-D3": -0.23, "ωB97M-V": -0.38}], "agreement": {"margin": 0.05, "all methods": {"on_each_member's_sign": {"agree": 2, "disagree": 0}, "on_each_pair's_order": {"agree": 1, "disagree": 0}}, "rev-vdW-DF2 against r²SCAN+rVV10": {"on_each_member's_sign": {"agree": 2, "disagree": 0}, "on_each_pair's_order": {"agree": 1, "disagree": 0}, "mean_difference": 0.34, "mean_absolute_difference_as_percent_of_the_mean_size": 18.8, "mean_absolute_difference_in_changes_between_members_as_percent_of_their_mean_size": 12.3}, "RPBE-D3 against r²SCAN+rVV10": {"on_each_member's_sign": {"agree": 2, "disagree": 0}, "on_each_pair's_order": {"agree": 1, "disagree": 0}, "mean_difference": 0.67, "mean_absolute_difference_as_percent_of_the_mean_size": 37.0, "mean_absolute_difference_in_changes_between_members_as_percent_of_their_mean_size": 21.5}, "HSE06-D3 against r²SCAN+rVV10": {"on_each_member's_sign": {"agree": 2, "disagree": 0}, "on_each_pair's_order": {"agree": 1, "disagree": 0}, "mean_difference": 0.19, "mean_absolute_difference_as_percent_of_the_mean_size": 10.5, "mean_absolute_difference_in_changes_between_members_as_percent_of_their_mean_size": 6.9}, "ωB97M-V against r²SCAN+rVV10": {"on_each_member's_sign": {"agree": 2, "disagree": 0}, "on_each_pair's_order": {"agree": 1, "disagree": 0}, "mean_difference": 0.075, "mean_absolute_difference_as_percent_of_the_mean_size": 4.1, "mean_absolute_difference_in_changes_between_members_as_percent_of_their_mean_size": 4.2}}}]}